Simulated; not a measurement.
{"formula": "BaHf4(PO4)6", "space_group": "R-3", "property": "effective masses", "method": {"name": "r²SCAN without spin–orbit coupling or phonons, as the bare bands' conductivity masses, averaged over each edge's carriers at 300 K", "program": "The DFT code and BoltzTraP2 26.3.1"}, "notes": ["A carrier's mass is the harmonic mean over directions.", "The distance to the next band is the least at one k-point, among the states within 0.1 eV of the edge.", "A density-of-states mass gives the effective density of states at 300 K, and can lie under the conductivity mass where a band isn't parabolic.", "Coordinates of k are in the reciprocal axes of the conventional cell.", "The remaining notes are on the crystal's structure and ground state.", "The gap in r²SCAN is typically 20 to 30% too narrow, by our tests."], "caution": "Some of these results are doubtful; see the notes after them.", "structure": {"cell": {"a": 8.625, "c": 24.012}, "sites": [["Ba", "3a", 0, 0, 0], ["Hf", "6c", 0, 0, 0.1508], ["Hf", "6c", 0, 0, 0.3516], ["P", "18f", 0.0037, 0.288, 0.7486], ["O", "18f", -0.0053, 0.8128, 0.9068], ["O", "18f", 0.0223, 0.8194, 0.1982], ["O", "18f", 0.0575, 0.2182, 0.3987], ["O", "18f", 0.0736, 0.2227, 0.7004]], "relaxed_in": "r²SCAN", "starting_structure": "a guess, made by putting other elements into another crystal's structure, and relaxing or resizing it with learned potentials"}, "values": {"electron_mass_mₑ": 3.6, "electron_masses_by_direction_mₑ": {"in the ab plane": 3.0, "along c": 5.8}, "electron_density_of_states_mass_mₑ": 3.1, "effective_density_of_conduction_states_at_300_K_per_cm3": 1.4e+20, "conduction_bottom_at": "Γ", "distance_to_the_next_conduction_band_eV": 0.14, "hole_mass_mₑ": 21, "hole_masses_by_direction_mₑ": {"in the ab plane": 23, "along c": 18}, "hole_density_of_states_mass_mₑ": 20, "effective_density_of_valence_states_at_300_K_per_cm3": 2.2e+21, "valence_top_at": "zone-boundary point k = (0, 0.5, 1)", "distance_to_the_next_valence_band_eV": 0.0}, "ground_state": {"method": "r²SCAN", "program": "dft", "energy_above_hull_meV_per_atom": 0, "magnetic_order": "none"}, "notes_on_the_results": {"on_the_method": {"known_error": "We have no test on bands as narrow as its electrons' and holes', whose masses depend strongly on the functional, and whose real carriers often hop as small polarons."}}, "run_times": {"this_property": ["r²SCAN single point with band energies, 5 runs (35 atoms, 25 k-points): from 14 s (bands at 19 k-points) to 92 s (bands at 320 k-points) on 16 vCPUs (AMD EPYC), summing to 4.5 min.", "r²SCAN single point with band energies (35 atoms, 25 k-points, bands at 1 k-point): 17 s on 4 vCPUs (AMD EPYC).", "BoltzTraP2, band interpolation and Boltzmann transport (35 atoms, 15 bands, 171 irreducible k-points): 5 s on 4 vCPUs (AMD EPYC).", "Together these used 73 vCPU-minutes."]}}